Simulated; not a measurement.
{"material": "I-42d CuBS₂(110) on I4/mmm Na₂HgO₂(110)", "family": "junctions of semiconductors and insulators", "design": {"substrate": "Na2HgO2", "film": "CuBS2", "fit": 1}, "method": "One abrupt interface between two stoichiometric slabs in vacuum, at 0 K, with the film strained to the substrate. Indices are on the axes of each space group's standard setting. Each crystal was relaxed beforehand in r²SCAN+rVV10 in VASP. The learned potential PET-MAD ranked its faces and endings, and with D3 chose the arrangement, and but for magnetic metals and some other magnets set the film's thinning and inner displacements and each slab's far face, which DFT holds as they are. r²SCAN+rVV10 in our DFT code (PAW, 480 eV, dipole correction) relaxed up to 6 Å on each side of the interface, and the same atoms of each slab alone, for up to three pairs of endings. The values are those of the pair with the highest work of separation less the cost of its two cuts, which is the potential's less what the bare slabs gain in DFT. Band edges are those of the unstrained bulk crystals in HSE06, plus any spin–orbit shift from r²SCAN in VASP, lined up by the atoms' potentials in each slab's middle, and followed to the interface along any field there.", "check_against_measurements": {"summary": "The valence offsets were compared with published measurements on 103 pairs, whatever face was measured, and the conduction offsets on 40, many of them derived from measured gaps. They were 0.91 and 0.93 eV off (root mean square). Half of the valence offsets were within 0.38 eV, but 19 missed by over 1 eV, and the worst by 3.9 eV. Sorted afterwards, those with a face that is said to be made neutral by a partly filled plane, or with a warning of a field, did no better than predicting no change, and those with a gap of over 6 eV were about 1.2 eV off. The work and the dipole are unchecked. About a fifth of the library was added after this comparison: most of its magnets, ordered alloys and semimetals, every crystal of over 24 atoms, and those with Pr, Nd or a noble gas.", "properties": {"valence offset": {"bar": "missed, with a mean error in a change of 0.92 eV, against a bar of 0.35 and 1.76 for predicting no change", "least_change_taken_as_resolved": "0.95 eV"}, "conduction offset": {"bar": "missed, with a mean error in a change of 0.70 eV, against a bar of 0.35 and 1.42 for predicting no change", "least_change_taken_as_resolved": "0.95 eV"}}}, "known_limit": "Our DFT code often warns that a k-mesh, which is shifted off Γ, lacks the crystal's symmetry. For 107 bulk crystals with that warning, the HSE06 gaps were within 0.1 eV of VASP's. Its effect on the slabs is untested.", "warnings": ["Nothing tests how far the two crystals would react in time, or whether this interface could be grown. Other faces, endings or oxygen contents can give very different values."], "caution": "Some of these results are doubtful; see the notes after them.", "substrate": {"formula": "Na2HgO2", "space_group": "I4/mmm", "lattice_lengths_A": [3.349, 3.349, 13.312], "face": "(110)", "cells_in_the_ending": 1, "outer_planes_before_relaxing": "Na₂HgO₂, Na₂HgO₂ at 2.4 Å", "on_the_relaxed_bare_face": "each element's outermost atom lies at a depth of 0.0 Å for Hg, 0.0 Å for O and 0.1 Å for Na", "hse06_gap_eV": 2.79, "r2scan_rvv10_gap_without_spin_orbit_coupling_eV": 1.97, "spin_orbit_coupling_included": true, "bare_ionisation_energy_eV": 5.68, "bare_electron_affinity_eV": 2.89}, "film": {"formula": "CuBS2", "space_group": "I-42d", "lattice_lengths_A": [4.974, 4.974, 9.012], "face": "(110)", "cells_in_the_ending": 1, "outer_planes_before_relaxing": "CuBS, S at 0.4 Å, CuBS at 1.9 Å, S at 2.1 Å", "on_the_relaxed_bare_face": "each element's outermost atom lies at a depth of 0.0 Å for S, 0.8 Å for Cu and 0.9 Å for B", "note": "The lattice lengths are the unstrained crystal's, and the bare levels the strained film's.", "hse06_gap_eV": 2.74, "r2scan_rvv10_gap_without_spin_orbit_coupling_eV": 1.91, "spin_orbit_coupling_included": true, "bare_ionisation_energy_eV": 6.01, "bare_electron_affinity_eV": 3.27}, "fit": "3 cells of CuBS₂(110) on 3 of Na₂HgO₂(110), with [1-10] along [1-1-1], in 94.6 Å² and 252 atoms; the film is strained by +4.4% and −4.8% in the plane and +0.4% along its normal", "values": {"valence_offset_eV": 1.4, "conduction_offset_eV": 1.34, "work_of_separation_J_per_m2": 0.67, "shortest_distance_across_A": 1.4, "interface_dipole_eV": 1.72, "alignment": "staggered (type II), with the lower conduction edge in Na₂HgO₂ and the higher valence edge in CuBS₂"}, "standard_errors": {}, "definitions": {"valence_offset_eV": "The film's valence edge less the substrate's.", "conduction_offset_eV": "The film's conduction edge less the substrate's.", "work_of_separation_J_per_m2": "The energy to part the interface into two relaxed slabs, with the film still strained.", "shortest_distance_across_A": "The shortest distance between an atom of the substrate and one of the film.", "interface_dipole_eV": "How far joining raises the film's levels against the substrate's, from where a common vacuum level puts them."}, "search": ["the learned potential PET-MAD, with D3's dispersion, relaxed 32 placings, and has a work of separation of 0.76 J/m² for this one", "Na₂HgO₂ ends, before relaxing and in one cell of its face, in Na₂HgO₂, Na₂HgO₂ at 2.4 Å", "CuBS₂ ends, before relaxing and in one cell of its face, in CuBS, S at 0.4 Å, CuBS at 1.9 Å, S at 2.1 Å"], "other_endings": [], "bonding": "shortest distance across 1.40 Å (B–O, the film's atom first); contacts within 1.17 times their covalent radii and 0.7 Å of both atoms' shortest: B–O 1.1 per nm² at 1.40 Å, Cu–O 1.1 per nm² at 2.10 Å, S–Na 7.4 per nm² at 2.65–3.11 Å, Cu–Na 1.1 per nm² at 3.16 Å", "structure": {"cell_A": [[2.368, 6.656, 0.0], [-11.841, 6.656, 0.0], [0.0, 0.0, 51.2]], "symbols": "Na Na Hg O O Na Na Hg O O Na Na Hg O O Na Na Hg O O Na Na Hg O O Na Na Hg O O Na Na Hg O O Na Na Hg O O Na Na Hg O O Na Na Hg O O Na Na Hg O O Na Na Hg O O Na Na Hg O O Na Na Hg O O Na Na Hg O O Na Na Hg O O Na Na Hg O O Na Na Hg O O Na Na Hg O O Na Na Hg O O Na Na Hg O O Na Na Hg O O Na Na Hg O O Na Na Hg O O S Cu B S S Cu B S S Cu B S S Cu B S S Cu B S S Cu B S S Cu B S S Cu B S S Cu B S S Cu B S S Cu B S S Cu B S S Cu B S S Cu B S S Cu B S S Cu B S S Cu B S S Cu B S S Cu B S S Cu B S S Cu B S S Cu B S S Cu B S S Cu B S S Cu B S S Cu B S S Cu B S S Cu B S S Cu B S S Cu B S S Cu B S S Cu B S S Cu B S", "substrate_atoms": 120, "positions_from_the_learned_potential_A": [[-7.1, 4.26, 6.95], [-7.1, 9.05, 6.95], [-4.73, 6.65, 6.84], [-4.74, 8.63, 6.9], [-7.1, 11.34, 6.9], [-7.1, 10.96, 9.3], [-4.74, 9.01, 9.3], [-7.1, 6.66, 9.3], [-7.11, 8.64, 9.3], [-7.1, 4.67, 9.31], [-7.1, 4.29, 11.68], [-7.1, 9.02, 11.68], [-4.74, 6.66, 11.68], [-4.74, 8.65, 11.68], [-7.1, 11.32, 11.68], [-7.1, 10.95, 14.05], [-4.74, 9.02, 14.05], [-7.1, 6.66, 14.05], [-7.1, 8.65, 14.05], [-7.1, 4.66, 14.05], [-7.1, 4.29, 16.42], [-7.1, 9.02, 16.42], [-4.74, 6.66, 16.42], [-4.74, 8.65, 16.42], [-7.1, 11.32, 16.42], [-7.1, 10.95, 18.78], [-4.74, 9.02, 18.78], [-7.1, 6.66, 18.78], [-7.1, 8.65, 18.78], [-7.1, 4.66, 18.78], [-7.1, 4.4, 21.15], [-7.07, 9.04, 21.1], [-4.7, 6.71, 21.29], [-4.68, 8.7, 21.45], [-7.12, 11.33, 21.12], [-7.18, 11.05, 23.37], [-4.84, 9.32, 23.79], [-7.06, 6.85, 23.82], [-7.07, 8.85, 24.14], [-7.09, 4.92, 23.41], [-9.47, 10.91, 6.95], [0.0, 2.4, 6.95], [-9.47, 6.65, 6.84], [-9.47, 8.63, 6.9], [0.0, 4.68, 6.9], [0.0, 4.31, 9.3], [-9.47, 9.01, 9.3], [-11.84, 6.66, 9.3], [-0.0, 1.98, 9.3], [-9.47, 11.33, 9.31], [-9.47, 10.95, 11.68], [-0.0, 2.37, 11.68], [-9.47, 6.66, 11.68], [-9.47, 8.65, 11.68], [-0.0, 4.66, 11.68], [-0.0, 4.29, 14.05], [-9.47, 9.02, 14.05], [0.0, 0.0, 14.05], [0.0, 2.0, 14.05], [-9.47, 11.32, 14.05], [-9.47, 10.95, 16.42], [-0.0, 2.37, 16.42], [-9.47, 6.66, 16.42], [-9.47, 8.65, 16.42], [-0.0, 4.66, 16.42], [-0.0, 4.29, 18.78], [-9.47, 9.02, 18.78], [0.0, 0.0, 18.78], [0.0, 2.0, 18.78], [-9.47, 11.32, 18.78], [-9.5, 10.96, 21.14], [0.01, 2.33, 21.12], [-9.43, 6.67, 21.18], [-9.36, 8.65, 21.24], [-0.02, 4.67, 21.12], [-0.01, 4.2, 23.42], [-9.54, 9.03, 23.64], [2.33, 6.59, 23.57], [0.02, 1.9, 23.37], [-9.57, 11.27, 23.51], [-2.37, 4.26, 6.95], [-2.37, 9.05, 6.95], [0.01, 6.65, 6.84], [-2.37, 1.97, 6.9], [-4.73, 4.68, 6.9], [-4.74, 4.31, 9.3], [-2.37, 2.35, 9.3], [-2.37, 6.66, 9.3], [-2.37, 8.64, 9.3], [-2.37, 4.67, 9.31], [-2.37, 4.29, 11.68], [-2.37, 9.02, 11.68], [-0.0, 6.66, 11.68], [-2.37, 2.0, 11.68], [-4.74, 4.66, 11.68], [-4.74, 4.29, 14.05], [-2.37, 2.37, 14.05], [-2.37, 6.66, 14.05], [-2.37, 8.65, 14.05], [-2.37, 4.66, 14.05], [-2.37, 4.29, 16.42], [-2.37, 9.02, 16.42], [-0.0, 6.66, 16.42], [-2.37, 2.0, 16.42], [-4.74, 4.66, 16.42], [-4.74, 4.29, 18.78], [-2.37, 2.37, 18.78], [-2.37, 6.66, 18.78], [-2.37, 8.65, 18.78], [-2.37, 4.66, 18.78], [-2.37, 4.33, 21.13], [-2.4, 9.09, 21.03], [-0.08, 6.65, 21.22], [-2.53, 1.99, 21.29], [-4.73, 4.73, 21.17], [-4.72, 4.58, 23.55], [-2.29, 2.41, 23.6], [-2.11, 6.49, 24.12], [-1.9, 8.44, 24.87], [-2.38, 4.68, 23.4], [-1.17, 2.46, 44.36], [0.16, 4.03, 43.61], [-0.99, 0.99, 43.39], [0.01, 6.3, 43.71], [-2.64, 4.99, 42.33], [-2.08, 2.73, 42.28], [-9.78, 8.48, 42.14], [-10.31, 10.29, 41.92], [-0.07, 5.85, 40.53], [-0.71, 0.65, 40.42], [0.54, 4.06, 40.34], [-1.05, 2.86, 40.18], [-10.13, 10.63, 38.8], [-9.77, 8.42, 38.54], [-2.23, 2.95, 38.61], [-2.81, 4.74, 38.43], [-1.23, 2.53, 37.0], [0.5, 3.99, 36.89], [-0.65, 0.73, 36.82], [0.13, 6.19, 36.63], [-2.63, 5.08, 35.27], [-2.27, 2.88, 35.0], [-9.73, 8.49, 35.07], [-10.31, 10.29, 34.89], [-0.05, 5.85, 33.47], [-0.69, 0.66, 33.36], [0.53, 4.05, 33.29], [-1.05, 2.86, 33.1], [-10.13, 10.63, 31.74], [-9.77, 8.42, 31.47], [-2.23, 2.95, 31.54], [-2.81, 4.74, 31.36], [-1.25, 2.53, 29.94], [0.47, 4.01, 29.87], [-0.67, 0.73, 29.79], [0.12, 6.21, 29.57], [-2.64, 5.1, 28.21], [-8.47, 11.81, 27.85], [-9.75, 8.5, 28.08], [-10.24, 10.33, 27.88], [-0.12, 5.79, 26.41], [-0.89, 0.69, 26.57], [0.2, 3.95, 26.74], [-0.9, 2.82, 25.95], [-4.33, 6.9, 44.36], [-3.0, 8.47, 43.61], [-4.14, 5.43, 43.39], [-5.51, 4.08, 43.71], [-5.8, 9.43, 42.33], [-5.24, 7.17, 42.28], [-1.1, 6.26, 42.14], [-1.62, 8.07, 41.92], [-5.6, 3.63, 40.53], [-3.87, 5.08, 40.42], [-2.62, 8.5, 40.34], [-4.21, 7.3, 40.18], [-1.45, 8.41, 38.8], [-1.08, 6.2, 38.54], [-5.39, 7.38, 38.61], [-5.97, 9.18, 38.43], [-4.39, 6.96, 37.0], [-2.66, 8.42, 36.89], [-3.81, 5.16, 36.82], [-5.39, 3.97, 36.63], [-5.79, 9.52, 35.27], [-5.42, 7.31, 35.0], [-1.04, 6.27, 35.07], [-1.63, 8.07, 34.89], [-5.57, 3.64, 33.47], [-3.84, 5.1, 33.36], [-2.62, 8.49, 33.29], [-4.21, 7.3, 33.1], [-1.45, 8.41, 31.74], [-1.08, 6.2, 31.47], [-5.39, 7.38, 31.54], [-5.97, 9.18, 31.36], [-4.41, 6.96, 29.92], [-2.65, 8.4, 29.79], [-3.82, 5.16, 29.76], [-5.4, 3.95, 29.55], [-5.82, 9.5, 28.15], [-2.18, 2.92, 27.84], [-1.07, 6.36, 28.01], [-1.62, 8.14, 27.76], [-5.67, 3.67, 26.31], [-4.15, 5.3, 26.57], [-2.67, 8.48, 26.04], [-4.28, 7.37, 25.83], [-7.49, 11.34, 44.36], [-8.52, 6.25, 43.61], [-7.3, 9.86, 43.39], [-8.67, 8.52, 43.71], [-11.33, 7.21, 42.33], [-8.4, 11.6, 42.28], [-6.62, 4.04, 42.14], [-7.15, 5.86, 41.92], [-8.76, 8.07, 40.53], [-7.03, 9.52, 40.42], [-8.15, 6.28, 40.34], [-7.36, 11.74, 40.18], [-6.97, 6.19, 38.8], [-6.61, 3.99, 38.54], [-8.54, 11.82, 38.61], [-11.5, 6.96, 38.43], [-7.55, 11.4, 37.0], [-8.19, 6.21, 36.89], [-6.96, 9.6, 36.82], [-8.55, 8.41, 36.63], [-11.31, 7.3, 35.27], [-8.58, 11.75, 35.0], [-6.57, 4.06, 35.07], [-7.16, 5.85, 34.89], [-8.73, 8.07, 33.47], [-7.0, 9.53, 33.36], [-8.15, 6.27, 33.29], [-7.37, 11.74, 33.1], [-6.97, 6.19, 31.74], [-6.61, 3.99, 31.47], [-8.54, 11.82, 31.54], [-11.5, 6.96, 31.36], [-7.55, 11.39, 29.93], [-8.19, 6.19, 29.86], [-6.95, 9.59, 29.74], [-8.54, 8.4, 29.59], [-11.31, 7.3, 28.29], [-5.39, 7.33, 27.81], [-6.59, 4.02, 27.96], [-7.14, 5.85, 27.85], [-8.92, 7.96, 26.46], [-7.0, 9.32, 26.11], [-8.58, 6.13, 26.74], [-7.3, 11.62, 25.96]], "relaxed_positions_A": [[-7.1, 4.26, 6.95], [-7.1, 9.05, 6.95], [-4.73, 6.65, 6.84], [-4.74, 8.63, 6.9], [-7.1, 11.34, 6.9], [-7.1, 10.96, 9.3], [-4.74, 9.01, 9.3], [-7.1, 6.66, 9.3], [-7.11, 8.64, 9.3], [-7.1, 4.67, 9.31], [-7.1, 4.29, 11.68], [-7.1, 9.02, 11.68], [-4.74, 6.66, 11.68], [-4.74, 8.65, 11.68], [-7.1, 11.32, 11.68], [-7.1, 10.95, 14.05], [-4.74, 9.02, 14.05], [-7.1, 6.66, 14.05], [-7.1, 8.65, 14.05], [-7.1, 4.66, 14.05], [-7.1, 4.29, 16.42], [-7.1, 9.02, 16.42], [-4.74, 6.66, 16.42], [-4.74, 8.65, 16.42], [-7.1, 11.32, 16.42], [-7.1, 10.95, 18.78], [-4.74, 9.02, 18.78], [-7.1, 6.66, 18.78], [-7.1, 8.65, 18.78], [-7.1, 4.66, 18.78], [-7.1, 4.38, 21.16], [-7.07, 9.03, 21.16], [-4.69, 6.7, 21.29], [-4.67, 8.68, 21.43], [-7.12, 11.33, 21.1], [-7.18, 11.04, 23.37], [-4.86, 9.33, 23.84], [-7.07, 6.85, 23.76], [-7.09, 8.83, 24.04], [-7.08, 4.91, 23.37], [-9.47, 10.91, 6.95], [0.0, 2.4, 6.95], [-9.47, 6.65, 6.84], [-9.47, 8.63, 6.9], [0.0, 4.68, 6.9], [0.0, 4.31, 9.3], [-9.47, 9.01, 9.3], [-11.84, 6.66, 9.3], [-0.0, 1.98, 9.3], [-9.47, 11.33, 9.31], [-9.47, 10.95, 11.68], [0.0, 2.37, 11.68], [-9.47, 6.66, 11.68], [-9.47, 8.65, 11.68], [0.0, 4.66, 11.68], [0.0, 4.29, 14.05], [-9.47, 9.02, 14.05], [0.0, 0.0, 14.05], [0.0, 2.0, 14.05], [-9.47, 11.32, 14.05], [-9.47, 10.95, 16.42], [0.0, 2.37, 16.42], [-9.47, 6.66, 16.42], [-9.47, 8.65, 16.42], [0.0, 4.66, 16.42], [0.0, 4.29, 18.78], [-9.47, 9.02, 18.78], [0.0, 0.0, 18.78], [0.0, 2.0, 18.78], [-9.47, 11.32, 18.78], [-9.5, 10.95, 21.16], [0.01, 2.33, 21.13], [-9.44, 6.66, 21.17], [-9.36, 8.63, 21.2], [-0.01, 4.67, 21.1], [-0.01, 4.19, 23.45], [-9.53, 9.03, 23.67], [2.32, 6.58, 23.54], [0.03, 1.89, 23.35], [-9.58, 11.26, 23.49], [-2.37, 4.26, 6.95], [-2.37, 9.05, 6.95], [0.01, 6.65, 6.84], [-2.37, 1.97, 6.9], [-4.73, 4.68, 6.9], [-4.74, 4.31, 9.3], [-2.37, 2.35, 9.3], [-2.37, 6.66, 9.3], [-2.37, 8.64, 9.3], [-2.37, 4.67, 9.31], [-2.37, 4.29, 11.68], [-2.37, 9.02, 11.68], [0.0, 6.66, 11.68], [-2.37, 2.0, 11.68], [-4.74, 4.66, 11.68], [-4.74, 4.29, 14.05], [-2.37, 2.37, 14.05], [-2.37, 6.66, 14.05], [-2.37, 8.65, 14.05], [-2.37, 4.66, 14.05], [-2.37, 4.29, 16.42], [-2.37, 9.02, 16.42], [0.0, 6.66, 16.42], [-2.37, 2.0, 16.42], [-4.74, 4.66, 16.42], [-4.74, 4.29, 18.78], [-2.37, 2.37, 18.78], [-2.37, 6.66, 18.78], [-2.37, 8.65, 18.78], [-2.37, 4.66, 18.78], [-2.37, 4.32, 21.13], [-2.4, 9.08, 21.06], [-0.08, 6.65, 21.22], [-2.53, 1.98, 21.29], [-4.73, 4.72, 21.14], [-4.72, 4.59, 23.58], [-2.28, 2.42, 23.63], [-2.11, 6.51, 24.1], [-1.88, 8.45, 24.86], [-2.38, 4.71, 23.36], [-1.16, 2.47, 44.38], [0.18, 4.04, 43.62], [-0.97, 0.99, 43.4], [0.03, 6.31, 43.73], [-2.63, 5.0, 42.34], [-2.07, 2.74, 42.3], [-9.76, 8.49, 42.15], [-10.29, 10.3, 41.93], [-0.06, 5.85, 40.54], [-0.7, 0.65, 40.43], [0.55, 4.07, 40.35], [-1.03, 2.87, 40.19], [-10.11, 10.63, 38.81], [-9.75, 8.43, 38.55], [-2.21, 2.95, 38.62], [-2.8, 4.75, 38.44], [-1.22, 2.53, 37.02], [0.51, 3.99, 36.91], [-0.63, 0.73, 36.84], [0.15, 6.2, 36.64], [-2.62, 5.09, 35.28], [-2.25, 2.88, 35.02], [-9.71, 8.5, 35.09], [-10.3, 10.3, 34.91], [-0.03, 5.86, 33.48], [-0.67, 0.66, 33.38], [0.55, 4.06, 33.31], [-1.04, 2.87, 33.11], [-10.11, 10.63, 31.75], [-9.75, 8.43, 31.49], [-2.21, 2.95, 31.56], [-2.8, 4.75, 31.38], [-1.24, 2.54, 29.94], [0.47, 4.02, 29.89], [-0.65, 0.73, 29.79], [0.13, 6.22, 29.58], [-2.61, 5.1, 28.21], [-8.49, 11.79, 27.85], [-9.73, 8.52, 28.09], [-10.24, 10.34, 27.91], [-0.1, 5.8, 26.4], [-0.86, 0.7, 26.55], [0.21, 3.97, 26.74], [-0.91, 2.84, 25.97], [-4.31, 6.91, 44.38], [-2.98, 8.48, 43.62], [-4.13, 5.43, 43.4], [-5.5, 4.09, 43.73], [-5.79, 9.43, 42.34], [-5.23, 7.17, 42.3], [-1.08, 6.27, 42.15], [-1.61, 8.08, 41.93], [-5.58, 3.63, 40.54], [-3.85, 5.09, 40.43], [-2.61, 8.5, 40.35], [-4.19, 7.3, 40.19], [-1.43, 8.41, 38.81], [-1.07, 6.21, 38.55], [-5.37, 7.39, 38.62], [-5.96, 9.19, 38.44], [-4.38, 6.97, 37.02], [-2.64, 8.43, 36.91], [-3.79, 5.17, 36.84], [-5.38, 3.98, 36.64], [-5.77, 9.52, 35.28], [-5.41, 7.32, 35.02], [-1.03, 6.28, 35.09], [-1.61, 8.08, 34.91], [-5.56, 3.64, 33.48], [-3.83, 5.1, 33.38], [-2.61, 8.5, 33.31], [-4.19, 7.3, 33.11], [-1.43, 8.41, 31.75], [-1.07, 6.21, 31.49], [-5.37, 7.39, 31.56], [-5.96, 9.19, 31.38], [-4.4, 6.96, 29.92], [-2.65, 8.4, 29.8], [-3.8, 5.16, 29.77], [-5.39, 3.96, 29.56], [-5.81, 9.51, 28.14], [-2.22, 2.89, 27.85], [-1.06, 6.36, 28.02], [-1.62, 8.13, 27.76], [-5.66, 3.69, 26.32], [-4.13, 5.33, 26.59], [-2.65, 8.48, 26.04], [-4.26, 7.39, 25.84], [-7.47, 11.34, 44.38], [-8.51, 6.26, 43.62], [-7.29, 9.87, 43.4], [-8.65, 8.52, 43.73], [-11.31, 7.22, 42.34], [-8.38, 11.61, 42.3], [-6.61, 4.05, 42.15], [-7.13, 5.86, 41.93], [-8.74, 8.07, 40.54], [-7.01, 9.53, 40.43], [-8.13, 6.28, 40.35], [-7.35, 11.74, 40.19], [-6.96, 6.2, 38.81], [-6.59, 3.99, 38.55], [-8.53, 11.83, 38.62], [-11.48, 6.97, 38.44], [-7.53, 11.41, 37.02], [-8.17, 6.21, 36.91], [-6.95, 9.61, 36.84], [-8.54, 8.41, 36.64], [-11.3, 7.3, 35.28], [-8.57, 11.76, 35.02], [-6.55, 4.06, 35.09], [-7.14, 5.86, 34.91], [-8.72, 8.08, 33.48], [-6.99, 9.54, 33.38], [-8.13, 6.28, 33.31], [-7.35, 11.74, 33.11], [-6.96, 6.2, 31.75], [-6.59, 3.99, 31.49], [-8.53, 11.83, 31.56], [-11.48, 6.97, 31.38], [-7.54, 11.39, 29.94], [-8.19, 6.19, 29.88], [-6.93, 9.59, 29.75], [-8.52, 8.4, 29.6], [-11.29, 7.31, 28.29], [-5.39, 7.32, 27.81], [-6.59, 4.03, 27.99], [-7.15, 5.86, 27.86], [-8.91, 7.98, 26.46], [-7.12, 9.39, 26.07], [-8.59, 6.15, 26.75], [-7.32, 11.67, 25.94]], "largest_force_eV_per_A": 0.019}, "notes_on_the_results": {"warnings": ["The joined cell has rearranged, moving an atom of O in Na₂HgO₂ by 1.4 Å, and another search could end elsewhere."]}, "run_times": ["structure search with the learned potential PET-MAD and D3 (252 atoms): 448 s on 16 vCPUs (AMD EPYC).", "r²SCAN+rVV10 potentials and edges of a bulk crystal in our DFT code, 2 runs (5 to 8 atoms): 4 to 5 s each on 16 vCPUs (AMD EPYC).", "HSE06 band edges of a bulk crystal in our DFT code, 2 runs (5 to 8 atoms): 7 to 9 s each on 16 vCPUs (AMD EPYC).", "r²SCAN+rVV10 relaxation of a slab in our DFT code, 3 runs (120 to 252 atoms): 119 to 709 s each on 16 vCPUs (AMD EPYC).", "r²SCAN+rVV10 single point of a slab in our DFT code, 3 runs (120 to 252 atoms): 67 to 597 s each on 16 vCPUs (AMD EPYC)."]}